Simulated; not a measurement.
{"step": "cyclo[C(CH)CHCHCHCH]* → cyclo[C(C)CHCHCHCH]* + H*", "face": "Rh(211)", "method": "r²SCAN+rVV10 single points in two plane-wave PAW programs, our DFT code and VASP 6.6.1 (at 600 eV, mostly on its GW or hard potentials, with real-space projectors and from a rough start in RPBE), on a saddle and the minima on its two sides, as rev-vdW-DF2 made them from a learned potential's path. They share the slab of 72 atoms, the k-mesh and the smearing. Both values are without spin, so that they can be compared. rev-vdW-DF2 found no moment at the saddle, though r²SCAN may have a lower, magnetic state. The minima needn't be the lowest states of the reactants and products, and a star marks what is adsorbed. This tests the programs, and says nothing of the functional's own error.", "bonded": {"before": "C to 3 Rh; C to 1 Rh (×5)", "top": "C to 3 Rh; H to 1 Rh; C to 1 Rh (×5)", "after": "C to 3 Rh; H to 3 Rh; C to 1 Rh (×5)"}, "top_above_the_minimum_before_it_eV": {"our DFT code": 0.207, "VASP": 0.205, "difference": "0.002 eV, 1.0% of their mean size"}, "top_above_the_minimum_after_it_eV": {"our DFT code": 0.576, "VASP": 0.577, "difference": "0.001 eV, 0.2% of their mean size"}, "run_times": ["r²SCAN+rVV10 single point on a slab in our DFT code, with a search for lower electronic states, 3 runs (83 atoms): 145 to 177 s each on 16 vCPUs (AMD EPYC)."]}